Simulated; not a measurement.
{"series": "The 180° wall on (010), with the tetragonal pattern kept and the polar layers in register, moving so that each oxygen stays within its own tetrahedron of cations, in HfO₂ with about 17% of its Hf replaced, in arrangement 1", "what_changes": "the guests", "about": "These values are gathered from the members' own records, and the series may have further members that aren't given here. A pair of members is compared in the methods that have both. The methods disagree on it if two put it in opposite orders, each by more than any stated margin, and it's otherwise too close to tell if one is within that margin. Signs are counted likewise. A percentage is null where the mean size is within the margin. Agreement between methods doesn't show that they're right.", "quantities": [{"quantity": "the wall's energy, in mJ/m²", "methods_and_checks": ["Plane-wave PAW DFT at 0 K in the DFT code. The structures are r²SCAN+rVV10's, and the other methods are single points on those, scaled to their own lattices. No directly measured wall energy was found to check these against."], "members": [{"member": "La and Ta in the ratio 1:1", "r²SCAN+rVV10": 302.0, "r²SCAN": 264.0, "PBEsol": 281.0, "LDA": 335.0, "HSE06": 250.0}, {"member": "Y and Nb in the ratio 1:1", "r²SCAN+rVV10": 366.0, "r²SCAN": 325.0, "PBEsol": 339.0, "LDA": 398.0, "HSE06": 302.0}], "agreement": {"margin": 10.0, "all methods": {"on_each_member's_sign": {"agree": 2, "disagree": 0}, "on_each_pair's_order": {"agree": 1, "disagree": 0}}, "r²SCAN against r²SCAN+rVV10": {"on_each_member's_sign": {"agree": 2, "disagree": 0}, "on_each_pair's_order": {"agree": 1, "disagree": 0}, "mean_difference": -39.5, "mean_absolute_difference_as_percent_of_the_mean_size": 11.8, "mean_absolute_difference_in_changes_between_members_as_percent_of_their_mean_size": 4.7}, "PBEsol against r²SCAN+rVV10": {"on_each_member's_sign": {"agree": 2, "disagree": 0}, "on_each_pair's_order": {"agree": 1, "disagree": 0}, "mean_difference": -24.0, "mean_absolute_difference_as_percent_of_the_mean_size": 7.2, "mean_absolute_difference_in_changes_between_members_as_percent_of_their_mean_size": 9.4}, "LDA against r²SCAN+rVV10": {"on_each_member's_sign": {"agree": 2, "disagree": 0}, "on_each_pair's_order": {"agree": 1, "disagree": 0}, "mean_difference": 32.5, "mean_absolute_difference_as_percent_of_the_mean_size": 9.7, "mean_absolute_difference_in_changes_between_members_as_percent_of_their_mean_size": 1.6}, "HSE06 against r²SCAN+rVV10": {"on_each_member's_sign": {"agree": 2, "disagree": 0}, "on_each_pair's_order": {"agree": 1, "disagree": 0}, "mean_difference": -58.0, "mean_absolute_difference_as_percent_of_the_mean_size": 17.4, "mean_absolute_difference_in_changes_between_members_as_percent_of_their_mean_size": 18.8}}}, {"quantity": "the mean barrier to one step of the wall, in mJ/m²", "methods_and_checks": ["Plane-wave PAW DFT at 0 K in the DFT code. The structures are r²SCAN+rVV10's, and the other methods are single points on those, scaled to their own lattices. These barriers are for a periodic cell, and none has been checked against a measurement. In AlN eight defects' effects on one changed by 100% of their mean size, on average, in a cell of twice the area."], "members": [{"member": "La and Ta in the ratio 1:1", "r²SCAN+rVV10": 86.0, "r²SCAN": 80.0, "PBEsol": 70.0, "HSE06": 71.0}, {"member": "Y and Nb in the ratio 1:1", "note": "Band 1 passes a form that lies at least 87 meV below both its ends (53% of its height), which the values leave out.", "r²SCAN+rVV10": 92.0}]}]}